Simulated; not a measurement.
{"title": "Mo dissolved in Ta₂AlC", "series": ["Guests in Ta₂AlC, between the sites", "Guests in Ta₂AlC, on the Al site", "Guests in Ta₂AlC, on the Ta site", "Mo in conducting carbides, between the sites", "Mo in conducting carbides, on a metal's site"], "method": "Plane-wave PAW DFT in our DFT code, in a neutral periodic cell of the ideal crystal, of fixed size, at 0 K, with no zero-point energy or spin–orbit coupling. The learned potential PET-OMat-S 1.0 proposed starting structures, and gives none of the values. r²SCAN relaxed them with quicker settings: a 2×2×2 k-mesh, a smearing of 0.2 eV, coarser grids, larger cores for a host's late metals, and plane waves that fade out around 390 eV. r²SCAN's energies are single points at those structures, on a 6×6×5 mesh (interpolated from a coarser one) with that cutoff at 450 eV and a search for lower electronic and magnetic states, and are extrapolated from a smearing of 0.1 eV to none. PBEsol, RPBE and optB86b-vdW gave single points on the coarse mesh, with spin only where r²SCAN has moments and with those structures stretched to each one's own lattice, and take r²SCAN's correction for the mesh. Tantalum has 13 valence electrons.", "definitions": "A solution energy is that of putting one guest atom in the crystal, and is positive where that costs energy. The guest comes from body-centred cubic Mo. A removed host atom joins its own pure element (body-centred cubic Ta; face-centred cubic Al; diamond), so energies for different sites aren't for one equilibrium. A relaxation volume is by how much the defect would swell the crystal at a fixed shape (which the bulk modulus also assumes), from the cell's pressure. The strain energy is roughly what that swelling would take off the solution energy, and hasn't been taken off.", "known_errors": "These solution energies haven't been checked against measurements. In tests, a final mesh 1.6 times as dense moved 9 solution energies by 0.03 eV on average (0.9% of their size, and 0.06 eV at most). Cells of twice the size moved 15 solution energies by 0.05 eV on average (1.4% of their size, and 0.19 eV at most). VASP in our DFT code's place moved 9 solution energies by 0.01 eV on average (0.3% of their size, and 0.03 eV at most).", "host": {"name": "Ta₂AlC", "structure": "layered MAX phase", "space_group": "P6_3/mmc (194)", "r²SCAN lattice constants, Å": [3.076, 3.076, 13.93], "r²SCAN bulk modulus, GPa": 205, "supercell": "128 sites, at least 12.3 Å from their images", "formation energy, eV per atom": {"r²SCAN": -0.62, "PBEsol": -0.58, "RPBE": -0.56, "optB86b-vdW": -0.57}}, "sites": {"on the Ta site": {"solution energy, eV": {"against pure Ta": {"r²SCAN": 0.89, "PBEsol": 0.76, "RPBE": 0.76, "optB86b-vdW": 0.77}}, "agreement": "r²SCAN, PBEsol, RPBE and optB86b-vdW put it from 0.76 to 0.89 eV, a spread of 15% of r²SCAN's value.", "in r²SCAN": {"guest's nearest atoms' distances, Å": {"C": [2.16, 2.17, 2.17]}, "guest's moment, μB": 0.0, "relaxation volume, Å³": -1.9, "those distances in the perfect crystal, Å": {"C": [2.18, 2.18, 2.18]}, "guest's distance from the site, Å": 0.02, "largest move of a host atom, Å": 0.05, "strain energy of the fixed cell, eV": 0.0, "atoms around the guest (x y z from it, Å)": "C 0.00 -1.76 -1.24; C 1.54 0.90 -1.24; C -1.54 0.90 -1.24; Al -1.50 -0.85 2.21; Al 1.50 -0.85 2.21; Al 0.00 1.75 2.22; Ta 1.53 -0.86 -2.49; Ta -1.53 -0.86 -2.49; Ta 1.53 -2.65 0.01; Ta -1.53 -2.65 0.01; Ta 3.06 0.00 0.01; Ta -3.06 0.00 0.01; Ta 1.53 2.66 0.01; Ta -1.53 2.66 0.01; Ta 0.00 1.79 -2.49"}}, "on the Al site": {"solution energy, eV": {"against pure Al": {"r²SCAN": 1.21, "PBEsol": 1.28, "RPBE": 1.11, "optB86b-vdW": 1.23}}, "agreement": "r²SCAN, PBEsol, RPBE and optB86b-vdW put it from 1.11 to 1.28 eV, a spread of 14% of r²SCAN's value.", "in r²SCAN": {"guest's nearest atoms' distances, Å": {"Ta": [2.86, 2.86, 2.86, 2.86, 2.87, 2.87], "Al": [3.0, 3.0, 3.0, 3.0, 3.0, 3.01]}, "guest's moment, μB": 0.0, "relaxation volume, Å³": 2.9, "those distances in the perfect crystal, Å": {"Ta": [2.85, 2.85, 2.85, 2.85, 2.85, 2.85], "Al": [3.08, 3.08, 3.08, 3.08, 3.08, 3.08]}, "guest's distance from the site, Å": 0.0, "largest move of a host atom, Å": 0.08, "strain energy of the fixed cell, eV": 0.0, "atoms around the guest (x y z from it, Å)": "Ta 1.53 0.88 -2.26; Ta -1.53 0.88 -2.26; Ta 1.53 0.88 2.26; Ta -1.53 0.88 2.26; Ta 0.00 -1.77 -2.26; Ta 0.00 -1.77 2.26; Al 3.00 0.01 0.00; Al -3.00 0.02 0.00; Al 1.49 -2.61 0.00; Al -1.49 -2.61 0.00; Al 1.51 2.60 0.00; Al -1.51 2.60 0.00"}}, "added, as an interstitial": {"solution energy, eV": {"r²SCAN": 2.72, "PBEsol": 2.79, "RPBE": 2.67, "optB86b-vdW": 2.69}, "agreement": "r²SCAN, PBEsol, RPBE and optB86b-vdW put it from 2.67 to 2.79 eV, a spread of 4% of r²SCAN's value.", "in r²SCAN": {"form": "The guest lies off the sites, 0.95 Å from the nearest. Empty or shared site: Al (0.9 Å from the guest). An atom of Al (2.4 Å from the guest) lies off the sites, 2.35 Å from an atom of Al.", "guest's nearest atoms' distances, Å": {"Al": [2.36, 2.48, 2.61, 2.91], "Ta": [2.66, 2.66, 2.79, 2.79]}, "guest's moment, μB": 0.0, "relaxation volume, Å³": 14.9, "atoms around the guest (x y z from it, Å)": "Al -0.78 2.23 0.00; Al 0.85 -2.33 0.00; Al 2.53 0.67 0.00; Ta -0.70 -1.21 -2.26; Ta -0.70 -1.21 2.26; Ta 0.84 1.49 -2.20; Ta 0.84 1.49 2.20; Al -2.17 -1.94 0.00; Ta 2.33 -1.16 2.19; Ta 2.33 -1.16 -2.19; Ta -2.26 1.51 -2.19; Ta -2.26 1.51 2.19", "strain energy of the fixed cell, eV": 0.08}}}, "run_times": ["r²SCAN relaxation of the perfect supercell, in our DFT code (128 atoms): 80 s on 16 vCPUs (AMD EPYC).", "r²SCAN single points at the full cutoff, on the fine mesh with a search for lower electronic states, and on the coarse mesh, in our DFT code, 3 runs (128 atoms): 339 to 2,106 s each on 32 vCPUs (AMD EPYC, Intel Xeon).", "single points in PBEsol, RPBE, optB86b-vdW, in our DFT code, 3 runs (128 atoms): 121 to 215 s each on 8 vCPUs (AMD EPYC, Intel Xeon).", "relaxations of a reference crystal or molecule in each functional, in our DFT code, 10 runs (1 to 8 atoms): 5 to 43 s each on 8 vCPUs (AMD EPYC).", "a search for single sites' forms with the learned potential PET-OMat-S 1.0, which only proposes structures, 2 runs (128 atoms): 51 to 63 s each on 4 vCPUs (Intel Xeon).", "r²SCAN relaxations of one site, in our DFT code, 2 runs (128 atoms): 161 to 489 s each on 8 vCPUs (AMD EPYC, Intel Xeon).", "a search for forms and paths with the learned potential PET-OMat-S 1.0, which only proposes structures, 2 runs (129 atoms): 1,062 to 1,325 s each on 8 vCPUs (AMD EPYC, Intel Xeon).", "a stretch of the search for the lowest path, which is many r²SCAN relaxations and elastic bands, in our DFT code, 11 runs (129 atoms): 9 to 4,929 s each on 16 vCPUs (AMD EPYC, Intel Xeon).", "a stretch of the search for the lowest path, which is many r²SCAN relaxations and elastic bands, in our DFT code (129 atoms): 735 s on one H100.", "r²SCAN single points at the full cutoff, on the fine mesh with a search for lower electronic states, and on the coarse mesh, in our DFT code, 5 runs (129 atoms): 39 to 47 s each on one H100.", "single points in PBEsol, RPBE, optB86b-vdW, in our DFT code (129 atoms): 34 s on one H100.", "single points in HSE06, in our DFT code (129 atoms): 50 s on one H100."]}